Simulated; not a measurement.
{"property": "how strain changes a point defect's energies", "host": "zinc-blende ZnS", "formula": "ZnS", "defect": "S on a site of Zn", "symbol": "S_Zn", "method": "Plane-wave PAW DFT, in a supercell of 256 sites with one k-point away from Γ, Gaussian smearing of 0.01 eV and no symmetry, at 0 K and without vibrations, dispersion or spin–orbit coupling. Each charge starts from its own lowest site, structure and spin, which a search of many sites, rebonded shapes and random moves had found in r²SCAN and HSE06, without strain. Other low shapes or spins were tried again here, and any that came lower was taken. HSE06 relaxed the atoms to 0.005 eV/Å without strain, and to 0.01 at each strain of the series. DD-r²SCAN and r²SCAN each moved the atoms again, without strain. Each method has its own lattice and elastic constants, and its cutoff's middle is 390 eV in HSE06, 450 eV in DD-r²SCAN and 450 eV in r²SCAN. DD-r²SCAN is a dielectric-dependent global hybrid on r²SCAN, whose 18.4% of exact exchange is the inverse of r²SCAN's optical permittivity. G₀W₀ gives only the slope of the host's gap, on r²SCAN's orbitals and lattice and among 6×6×6 k-points. Each relaxed cell was searched for lower electronic states, with an open shell's net spin held. A strained one starts from the unstrained structure and magnetic order, so another form may come lower under strain. Dipoles come from the stress less the perfect supercell's, averaged over the defect's own symmetry. Charged formation energies have Kumagai and Oba's correction, with r²SCAN's static permittivity and its slope in the strain. Their dipoles take the band edge's own slope, in place of the program's estimated offset.", "known_error": "Against measurements, and as a share of their mean size, HSE06 missed the volumes of 12 dopants in Si, Ge, GaAs and diamond by 20% on average, the pressure shifts of 16 levels in Si, Ge, GaAs and InP by 19%, and the traceless dipoles of 6 defects in Si and diamond by 26%, with every clear sign right. Most of those levels' shifts are largely the band's own. No other host was checked, and so no oxide or nitride.", "definitions": "Strain and stress are positive in tension. The conventional cell's a lies along x and its b in the plane of x and y, and tensors are listed as xx, yy, zz, yz, xz and xy. The elastic dipole is minus the formation energy's slope in the strain, with the atoms' chemical potentials fixed. The relaxation volume is that energy's slope in the pressure, where 1 Å³ is 6.24 meV/GPa. It's the crystal's change of volume at a fixed number of sites. An atom's listed neighbours are only its nearest, and may leave out bonds that are over about a tenth longer. A charged defect's values depend on where its electrons go, and have the Fermi level tied to the valence band's top unless they name the conduction band. Where a strain splits either edge, dipoles and slopes take its mean, while the series takes the highest valence state and the lowest conduction one. Under biaxial strain the crystal is a film on the named plane with a free face, and under uniaxial stress a bar along the named direction with free sides, both by linear elasticity. Planes or directions that are alike in HSE06 are listed apart where another method tells them apart. They may be alike only by chance. Otherwise that method's state has less symmetry, or a slight distortion was averaged away in HSE06, and then which of them is singled out is arbitrary. Slopes are for the printed orientation under each equivalent plane or direction. The series takes at each sign the one that lowers the energy most, as if the defect could turn. Each charge is oriented and turned by itself, so the difference of two charges' printed slopes needn't be a level's.", "notes": ["By the search it can also take the charge +2, at which it wasn't strained."], "host_crystal": {"space_group": "F-43m", "a_b_c_Å": {"HSE06": [5.425, 5.425, 5.425], "DD-r²SCAN": [5.393, 5.393, 5.393], "r²SCAN": [5.39, 5.39, 5.39]}, "volume_per_atom_Å3": {"HSE06": 19.96, "DD-r²SCAN": 19.61, "r²SCAN": 19.58}, "bulk_modulus_GPa": {"HSE06": 75, "DD-r²SCAN": 80, "r²SCAN": 79}, "elastic_constants_in_HSE06_GPa": {"C11": 103, "C12": 61, "C44": 48}, "band_gap_eV": {"HSE06": 3.28, "DD-r²SCAN": 3.93, "r²SCAN": 2.71}, "gap_under_pressure_meV_per_GPa": {"HSE06": 63.2, "DD-r²SCAN": 61.6, "r²SCAN": 58.5, "G₀W₀": 63.8}, "dipole_to_add_per_unit_charge_for_the_conduction_band_in_HSE06_eV": [4.7, 4.7, 4.7, 0.0, 0.0, 0.0]}, "states": [{"charge": 1, "net_spin_μB": 1, "structure_in_HSE06": {"point_group_within_0.04_Å": "mm2", "in_words": "One S has 2 S at 2.09 Å, and lies 0.44 Å from a site of Zn, which in the perfect crystal has 4 neighbours at a mean 2.35 Å. The largest moments, in μB, are 0.32 on S.", "nearest_atoms_Å": ["S 0.00 0.00 0.00", "S 1.25 -1.12 -1.25", "S -1.25 -1.11 1.25"]}, "Bader_charges_and_volumes_in_HSE06": "S +0.23 e and 20.3 Å³; the perfect host's S -0.98 e and 26.7 Å³; the perfect host's Zn +0.98 e and 13.2 Å³", "elastic_dipole_eV": {"HSE06": [6.6, 9.7, 6.6, 0.0, 4.3, 0.0], "DD-r²SCAN": [6.6, 10.1, 6.6, 0.0, 4.4, 0.0], "r²SCAN": [6.3, 9.8, 6.3, 0.0, 3.9, 0.0]}, "relaxation_volume_Å3": {"HSE06": 16.3, "DD-r²SCAN": 15.5, "r²SCAN": 15.1}, "relaxation_volume_with_the_Fermi_level_at_the_conduction_band_Å3": {"HSE06": 26.4, "DD-r²SCAN": 25.4, "r²SCAN": 24.5}, "slopes_of_the_formation_energy": {"meV_per_%_of_biaxial_strain": {"(0 0 1), (1 0 0)": {"HSE06": -86, "DD-r²SCAN": -87, "r²SCAN": -86}, "(0 1 0)": {"HSE06": -17, "DD-r²SCAN": -11, "r²SCAN": -8}}, "meV_per_%_of_strain_under_uniaxial_stress": {"[1 1 0], [1 -1 0], [0 1 1], [0 1 -1]": {"HSE06": -44, "DD-r²SCAN": -45, "r²SCAN": -44}, "[1 0 -1]": {"HSE06": 33, "DD-r²SCAN": 37, "r²SCAN": 34}, "[1 0 1]": {"HSE06": -50, "DD-r²SCAN": -49, "r²SCAN": -42}}}}, {"charge": 0, "net_spin_μB": 0, "structure_in_HSE06": {"point_group_within_0.04_Å": "m", "in_words": "One S has 2 S at 2.16 to 2.17 Å, and lies 0.80 Å from a site of Zn, which in the perfect crystal has 4 neighbours at a mean 2.35 Å. The host's other largest moves are S by 0.31 Å.", "nearest_atoms_Å": ["S 0.00 0.00 0.00", "S -1.69 -0.94 0.98", "S 0.93 1.69 0.98", "S 1.13 -1.13 -2.17"]}, "Bader_charges_and_volumes_in_HSE06": "S +0.12 e and 20.8 Å³", "elastic_dipole_eV": {"HSE06": [3.6, 3.6, 7.4, -0.2, 0.2, -4.4], "DD-r²SCAN": [3.8, 3.8, 7.6, -0.2, 0.2, -4.4], "r²SCAN": [4.5, 4.5, 4.5, -1.7, 1.7, -1.7]}, "relaxation_volume_Å3": {"HSE06": 10.5, "DD-r²SCAN": 10.1, "r²SCAN": 9.2}, "slopes_of_the_formation_energy": {"meV_per_%_of_biaxial_strain": {"(0 0 1)": {"HSE06": 14, "DD-r²SCAN": 15, "r²SCAN": -36}, "(0 1 0), (1 0 0)": {"HSE06": -68, "DD-r²SCAN": -68, "r²SCAN": -36}}, "meV_per_%_of_strain_under_uniaxial_stress": {"[1 1 0]": {"HSE06": 51, "DD-r²SCAN": 51, "r²SCAN": -2}, "[1 -1 0], [0 1 -1], [1 0 1]": {"HSE06": -37, "DD-r²SCAN": -36, "r²SCAN": -36}, "[1 0 -1], [0 1 1]": {"HSE06": -32, "DD-r²SCAN": -33, "r²SCAN": -2}}}}, {"charge": -1, "net_spin_μB": 1, "structure_in_HSE06": {"point_group_within_0.04_Å": "m", "in_words": "One S has 1 S at 2.07 Å, and lies 1.03 Å from a site of Zn, which in the perfect crystal has 4 neighbours at a mean 2.35 Å. The host's other largest moves are S by 0.53 Å. The largest moments, in μB, are 0.53 on S.", "nearest_atoms_Å": ["S 0.00 0.00 0.00", "S 1.59 -0.94 -0.94"]}, "Bader_charges_and_volumes_in_HSE06": "S -0.08 e and 23.6 Å³", "elastic_dipole_eV": {"HSE06": [4.9, 5.6, 5.6, 2.1, -0.8, -0.8], "DD-r²SCAN": [5.1, 5.9, 5.9, 2.4, -1.0, -1.0], "r²SCAN": [4.9, 5.6, 5.4, 2.4, -1.1, -0.8]}, "relaxation_volume_Å3": {"HSE06": 11.5, "DD-r²SCAN": 11.3, "r²SCAN": 10.8}, "relaxation_volume_with_the_Fermi_level_at_the_conduction_band_Å3": {"HSE06": 1.4, "DD-r²SCAN": 1.4, "r²SCAN": 1.4}, "slopes_of_the_formation_energy": {"meV_per_%_of_biaxial_strain": {"(0 0 1), (0 1 0)": {"HSE06": -39, "DD-r²SCAN": -39, "r²SCAN": -38}, "(1 0 0)": {"HSE06": -55, "DD-r²SCAN": -57, "r²SCAN": -51}}, "meV_per_%_of_strain_under_uniaxial_stress": {"[1 1 0]": {"HSE06": -12, "DD-r²SCAN": -10, "r²SCAN": -13}, "[1 -1 0], [1 0 -1]": {"HSE06": -27, "DD-r²SCAN": -30, "r²SCAN": -29}, "[0 1 1]": {"HSE06": -49, "DD-r²SCAN": -53, "r²SCAN": -50}, "[0 1 -1]": {"HSE06": -8, "DD-r²SCAN": -6, "r²SCAN": -3}, "[1 0 1]": {"HSE06": -12, "DD-r²SCAN": -10, "r²SCAN": -8}}}}], "levels": [{"transition": "(+1/0)", "above_the_valence_band_eV": {"HSE06": 0.74, "DD-r²SCAN": 0.9, "r²SCAN": 0.28}, "growth_of_its_distance_from_the_valence_band_meV_per_GPa": {"HSE06": -36, "DD-r²SCAN": -34, "r²SCAN": -37}, "growth_of_its_distance_from_the_conduction_band_meV_per_GPa": {"HSE06": 99, "DD-r²SCAN": 95, "r²SCAN": 96}}, {"transition": "(0/-1)", "above_the_valence_band_eV": {"HSE06": 1.99, "DD-r²SCAN": 2.1, "r²SCAN": 1.5}, "growth_of_its_distance_from_the_valence_band_meV_per_GPa": {"HSE06": 7, "DD-r²SCAN": 8, "r²SCAN": 10}, "growth_of_its_distance_from_the_conduction_band_meV_per_GPa": {"HSE06": 57, "DD-r²SCAN": 54, "r²SCAN": 49}}], "agreement_of_the_methods": "Each of the defect's volumes and slopes has 3 methods. Of the 25 that aren't close to zero, they differ on the sign of 2 (the biaxial slope for the charge 0 on (0 0 1) and the uniaxial slope for the charge 0 on [1 1 0]), and their range is a median 10% of the largest size. They agree on the order of the charges' volumes.", "series_in_HSE06": {"hydrostatic_pressure": {"volume_change_%": [-1.5, 0.0, 1.5], "pressure_GPa": [1.16, 0.0, -1.09], "band_gap_eV": [3.355, 3.284, 3.213], "charge_+1": {"change_in_formation_energy_meV": [113, 0, -119], "the_same_at_the_conduction_band_meV": [184, 0, -190], "mean_distance_from_S_to_its_2_nearest_S_Å": [2.093, 2.09, 2.085]}, "charge_0": {"change_in_formation_energy_meV": [71, 0, -76], "mean_distance_from_S_to_its_2_nearest_S_Å": [2.169, 2.164, 2.158]}, "charge_-1": {"change_in_formation_energy_meV": [78, 0, -83], "mean_distance_from_S_to_its_1_nearest_S_Å": [2.071, 2.071, 2.071]}, "(+1/0)_above_the_valence_band_eV": [0.696, 0.737, 0.78], "(0/-1)_above_the_valence_band_eV": [1.996, 1.989, 1.983]}, "biaxial_strain_on_(0 0 1)_unless_another_is_named": {"strain_%": [-2.0, -1.0, 0.0, 1.0, 2.0], "stress_GPa": [-1.97, -0.95, 0.0, 0.9, 1.75], "volume_change_per_unit_strain": 0.82, "band_gap_eV": [3.3, 3.295, 3.284, 3.194, 3.108], "rise_of_the_valence_top_beyond_its_mean_slope_meV": [58, 27, 0, 50, 95], "what_spin–orbit_coupling_would_add_to_that_rise_meV": [-1, -1, 0, -14, -19], "charge_+1": {"plane": ["(0 1 0)", "(0 1 0)", null, "(0 0 1)", "(0 0 1)"], "change_in_formation_energy_meV": [66, 38, 0, -41, -94], "the_same_at_the_conduction_band_meV": [82, 49, 0, -131, -270], "mean_distance_from_S_to_its_2_nearest_S_Å": [2.089, 2.09, 2.09, 2.087, 2.084]}, "charge_0": {"plane": ["(0 0 1)", "(0 0 1)", null, "(0 1 0)", "(0 1 0)"], "change_in_formation_energy_meV": [-52, -20, 0, -73, -156], "mean_distance_from_S_to_its_2_nearest_S_Å": [2.135, 2.148, 2.164, 2.152, 2.143]}, "charge_-1": {"plane": ["(0 0 1)", "(0 0 1)", null, "(1 0 0)", "(1 0 0)"], "change_in_formation_energy_meV": [-8, 4, 0, -111, -226], "mean_distance_from_S_to_its_1_nearest_S_Å": [2.084, 2.075, 2.071, 2.066, 2.062]}, "(+1/0)_above_the_valence_band_eV": [0.619, 0.679, 0.737, 0.705, 0.675], "(0/-1)_above_the_valence_band_eV": [2.033, 2.014, 1.989, 1.952, 1.919]}, "uniaxial_stress_along_[1 1 0]_unless_another_is_named": {"strain_%": [-1.0, 0.0, 1.0], "stress_GPa": [-0.96, 0.0, 0.93], "volume_change_per_unit_strain": 0.42, "band_gap_eV": [3.26, 3.284, 3.237], "rise_of_the_valence_top_beyond_its_mean_slope_meV": [42, 0, 25], "what_spin–orbit_coupling_would_add_to_that_rise_meV": [-13, 0, -5], "charge_+1": {"direction": ["[1 0 -1]", null, "[1 0 1]"], "change_in_formation_energy_meV": [7, 0, -29], "the_same_at_the_conduction_band_meV": [-17, 0, -76], "mean_distance_from_S_to_its_2_nearest_S_Å": [2.088, 2.09, 2.087]}, "charge_0": {"direction": ["[1 1 0]", null, "[0 1 -1]"], "change_in_formation_energy_meV": [-53, 0, -40], "mean_distance_from_S_to_its_2_nearest_S_Å": [2.15, 2.164, 2.162]}, "charge_-1": {"direction": ["[0 1 -1]", null, "[0 1 1]"], "change_in_formation_energy_meV": [-38, 0, -77], "mean_distance_from_S_to_its_1_nearest_S_Å": [2.073, 2.071, 2.068]}, "(+1/0)_above_the_valence_band_eV": [0.677, 0.737, 0.726], "(0/-1)_above_the_valence_band_eV": [2.004, 1.989, 1.953]}}, "run_times": ["r²SCAN relaxation and search for lower states of the perfect supercell, in the DFT code (256 atoms): 191 s on 32 vCPUs (AMD EPYC).", "r²SCAN relaxation, in the DFT code, 4 runs (256 atoms): 203 to 1,188 s each on 16 vCPUs (AMD EPYC 9755, Intel Xeon 6975P-C).", "HSE06 relaxation and search for lower states of the perfect supercell, in the DFT code (256 atoms): 50 s on one H200.", "HSE06 relaxation and search for lower states, in the DFT code, 3 runs (256 atoms): 63 to 79 s each on one H100.", "HSE06 relaxations and searches for lower states under strain of the perfect supercell, in the DFT code, 8 runs (256 atoms): 87 to 180 s each on one H200.", "HSE06 relaxations and searches for lower states under strain, in the DFT code, 3 runs (256 atoms): 435 to 456 s each on one H100.", "HSE06 relaxations and searches for lower states under strain of the perfect supercell, in the DFT code (256 atoms): 100 s on one H100.", "DD-r²SCAN relaxation and search for lower states of the perfect supercell, in the DFT code (256 atoms): 86 s on one H200.", "DD-r²SCAN relaxation and search for lower states, in the DFT code, 3 runs (256 atoms): 95 to 127 s each on one H100.", "r²SCAN relaxation and search for lower states, in the DFT code, 3 runs (256 atoms): 360 to 709 s each on 32 vCPUs (AMD EPYC 9755)."]}